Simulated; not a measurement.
{"title": "Electromigration barriers: the Si antisite with a vacancy in Zr2Si", "crystal": {"formula": "Zr2Si", "structure": "CuAl2 type", "space group": "I4/mcm (140)", "r²SCAN conventional cell's edges in Å, and its angles": [6.629, 6.629, 5.298, 90.0, 90.0, 90.0]}, "method": "Plane-wave PAW DFT in our DFT code, in a periodic cell of 96 sites, at the perfect crystal's lattice at 0 K, with no spin–orbit coupling or zero-point energy. The learned potential PET-MAD proposed the starting structures, and gives none of the values. Structures and vibrations are r²SCAN's, without spin, with 0.25 eV of Gaussian smearing and k-points about 0.24 Å⁻¹ apart. Energies are single points on an interpolated mesh that is three times as fine, extrapolated from 0.15 eV of smearing to none, each with a search for lower electronic and magnetic states at 0.34 Å⁻¹. PBEsol and RPBE take those structures, scaled to their own volumes of the crystal. The smooth cutoff's middle is 360 eV in r²SCAN and 360 eV in the others. Each energy is corrected to zero pressure, by r²SCAN's stress and bulk modulus. The vibrations of form 2, form 3, the saddle of hop 11 and the saddle of hop 12 were run separately, in 35 minutes on an H100, and aren't among its listed runs.", "lab_check": "This method missed its lab check. The main method differed from the measured values of 12 energies of vacancies' formation and migration by 12% on average; 5 elements' activation energies of self-diffusion by 3% on average; 5 elements' diffusion coefficients at high temperatures by a factor of 6.9 on average (all too low); 7 tracers' activation energies in compounds by 27% on average (5 too high); and 4 tracers' diffusion coefficients in compounds by a factor of 110 on average (all too low). Those are in Al, Co, Cu, Mo, MoSi2, Ni2Si, Ni3Al, NiAl, TiAl and W, and we found no firm value for Ru, Rh or Ir. Only the compounds' tracers were outside our limits. Compounds were taken as exactly stoichiometric, though a slight excess of one element can move their energies by more than these misses.", "our_tests": "In r²SCAN, in five or six crystals of high symmetry, cells of over twice the size moved 24 single defects' formation energies by 2% on average (0.13 eV at most), and 10 vacancies' barriers by 2% (0.08 eV). One of those cells' 9 searches for an interstitial missed its lowest form, by 0.2 eV. Denser k-points moved such energies by under 1% on average, and prefactors by up to threefold. A second search, on another potential, repeated 20 of 20 defects' barriers, and VASP's single points differed on 13 by under 1% on average (0.04 eV at most). A search can still miss a lower form or route. ", "about": "As this defect travels it carries 1 Si atom with it and 2 Zr atoms the other way. A migration barrier is the highest saddle of the lowest route found on which the defect advances without end, over the lowest form that has the same atoms, which needn't lie on that route. How much it carries depends on its number too, so the activation energy adds its formation energy, with atoms taken from or given to the bulk. That is an effective energy at 300 °C, with the chemical potentials that the bulk's single defects set at the exact composition. Rates are from classical harmonic transition-state theory, with the forms in equilibrium with each other, and are poor for barriers under about 0.15 eV. All methods use r²SCAN's vibrations of all the free atoms, in which any mode under 1.0 THz counts as that, but for a saddle's unstable one. Diffusion is that of a walk on the listed hops. A hop with no prefactor of its own takes that of r²SCAN's limiting one, and a form with no vibrations of its own takes the entropy of r²SCAN's lowest. The walk's count of parallel paths can be threefold off. The temperatures stand for a working chip, an accelerated test and the hottest step in making its wiring, at zero pressure. The current's force isn't calculated here. Lengths are in Å, volumes in Å³, charges in e and moments in μB. Bader charges are rough, and are left out where the program found their basins unstable. In r²SCAN the Si antisite with a vacancy rests at 0 K as Si vacancy and 2 × Si on Zr's site, which is 0.11 eV lower, and its barrier counts from there.", "search": {"about": "The potential tried hops of near atoms of either element into an empty site, and of two in a chain where one alone fell back. The defect had to stay within about 5 Å across, with at most three further misplaced atoms or empty sites. It sought no saddle over 7 eV. r²SCAN screened the likely hops by single points, and refined the lowest routes by climbing-image elastic bands.", "on the potential": {"forms": 128, "elastic bands": 396}, "in r²SCAN": {"single points": 46, "relaxations": 8, "elastic bands": 13}}, "effective formation energy of its lowest form, eV": {"r²SCAN": 5.71, "PBEsol": 5.66, "RPBE": 5.29, "spread": "0.42 eV, or 8% of their mean size"}, "binding energy of form 1 against its parts far apart (Si vacancy and 2 × Si on Zr's site), in eV, positive if bound": {"r²SCAN": 1.83, "PBEsol": 1.65, "RPBE": 1.62}, "supercell": [[0.0, 13.2574, 0.0], [-13.2574, 0.0, 0.0], [-6.6287, 6.6287, 10.5964]], "perfect crystal, in r²SCAN": {"Si": {}, "Zr": {}}, "forms, with energies over each method's lowest": [{"form": 1, "energy, eV": {"r²SCAN": 0.0, "PBEsol": 0.0, "RPBE": 0.0}, "in r²SCAN": {"parts": [{"part": "Si vacancy", "neighbours": {"Si": "1 at 2.64, 1 at 2.75, 2 at 3.23", "Zr": "1 at 2.64, 3 at 2.79, 1 at 2.81, 1 at 2.85"}, "neighbours in the perfect cell": {"Si": "2 at 2.65", "Zr": "8 at 2.83"}}, {"part": "Si on Zr's site", "neighbours": {"Si": "1 at 2.65, 1 at 2.67, 1 at 3.33", "Zr": "1 at 2.77, 1 at 3.07, 2 at 3.09, 1 at 3.11, 1 at 3.15"}}, {"part": "Si on Zr's site", "neighbours": {"Si": "1 at 2.60, 1 at 2.61", "Zr": "1 at 2.84, 1 at 3.06, 2 at 3.10, 2 at 3.18"}}], "the parts' distances from each other, from an antisite's lattice site": [2.83, 2.83, 3.53], "structure": {"elements, in order": "Si33Zr62", "positions": [[-6.6867, 13.204, 1.3348], [-6.6067, 13.265, 3.9415], [-13.2526, 13.2526, 1.3156], [-13.2606, 13.2612, 3.971], [-9.9208, 3.3265, 3.9648], [-9.9342, 16.5774, 6.6289], [-6.6846, 6.694, 1.3466], [-6.6408, 6.6188, 3.9574], [-3.2895, 3.3179, 3.9294], [-16.5801, 16.578, 6.6129], [-13.2597, 6.6357, 1.3197], [-13.2498, 6.6513, 3.9897], [-13.2288, 6.6554, 6.6661], [-13.3056, 6.5827, 9.2628], [-9.96, 9.943, 4.0135], [-9.9429, 9.9445, 6.6336], [-6.6387, 6.633, 6.6296], [-6.6346, 6.6318, 9.2816], [-3.3111, 9.9442, 3.9705], [-16.5564, 9.9523, 6.6349], [-16.5654, 9.947, 9.2811], [-9.9365, 3.3202, 1.3131], [-13.2667, 13.251, 6.6368], [-13.3171, 13.3252, 9.237], [-11.1069, 7.2353, 10.5912], [-3.1967, 3.3324, 1.4242], [-6.6287, 13.2602, 6.6156], [-6.6387, 13.2512, 9.2667], [-16.5889, 16.5761, 9.2579], [-9.9606, 9.9457, 1.3265], [-9.9323, 16.5588, 9.2807], [-3.3073, 9.9261, 1.3108], [-5.9846, 4.5821, -0.0245], [-5.5023, 2.2474, 2.48], [-4.3682, 12.2008, 2.5997], [-12.2089, 4.3684, 0.0003], [-10.9857, 1.053, 0.0006], [-12.1936, 2.2605, 2.6469], [-10.9908, 12.2117, 2.659], [-8.9255, 7.6827, 2.6566], [-7.6466, 4.3554, 2.5857], [-8.8907, 5.5889, 5.3095], [-7.658, 15.5293, 5.2724], [-5.5858, 10.9747, -0.0023], [-4.3782, 7.6597, -0.0048], [-5.5742, 8.8895, 2.6501], [-4.3992, 5.5342, 2.5634], [-2.2786, 7.6571, 2.6424], [-14.2548, 4.3813, 2.6695], [-15.5242, 5.5929, 5.3019], [-14.3008, 15.5284, 5.3022], [-12.2167, 10.9906, -0.0062], [-11.0041, 7.6885, -0.0067], [-12.2177, 8.9053, 2.6592], [-10.9935, 5.5871, 2.6567], [-12.217, 10.9843, 5.3351], [-10.9862, 7.6797, 5.3357], [-12.0776, 8.8831, 8.1329], [-10.9753, 5.5962, 7.9935], [-8.885, 14.3157, 2.6366], [-7.6899, 10.9735, 2.6581], [-8.8979, 12.2166, 5.2941], [-7.6795, 8.8906, 5.2964], [-5.5837, 10.9914, 5.2968], [-4.3604, 7.6695, 5.2913], [-5.5903, 8.9043, 7.9498], [-17.6216, 5.5878, 7.9308], [-2.2745, 14.2881, 2.6185], [-14.3077, 10.9906, 2.6476], [-15.5252, 12.2119, 5.2931], [-14.2881, 8.9028, 5.3325], [-15.5538, 14.312, 7.9283], [-14.2645, 10.9752, 8.0012], [-8.9108, 5.6002, -0.0047], [-7.6466, 2.2837, 0.0002], [-12.2013, 4.3714, 5.3116], [-10.9867, 14.2952, 5.3157], [-12.2004, 15.5211, 7.9478], [-11.0296, 12.167, 7.9915], [-8.9178, 14.2741, 7.9462], [-7.6952, 10.9882, 7.9392], [-2.2619, 5.5438, -0.0064], [-1.0268, 2.2738, 0.0212], [-5.5798, 4.3536, 5.2567], [-4.355, 14.3078, 5.2589], [-5.5894, 15.5248, 7.9287], [-17.6237, 12.2121, 7.9416], [-15.5105, 7.6885, 7.9643], [-14.3101, 17.6096, 7.934], [-8.8971, 12.2047, -0.0042], [-7.704, 8.8939, -0.0026], [-8.8912, 7.701, 7.9792], [-7.6746, 17.6212, 7.95], [-2.2593, 12.198, 0.0041], [-1.0469, 8.8895, -0.0028]]}}}, {"form": 2, "energy, eV": {"r²SCAN": 0.11, "PBEsol": 0.21, "RPBE": 0.06}, "in r²SCAN": {"parts": ["Zr vacancy", "Si on Zr's site"], "the parts' distances from each other, from an antisite's lattice site": [3.37], "its vibrations' entropy over form 1's, with thermal expansion, in k": 0.4, "its share of these defects at 300 °C": 0.14}}, {"form": 3, "energy, eV": {"r²SCAN": 0.13, "PBEsol": 0.24, "RPBE": 0.11}, "in r²SCAN": {"parts": ["Zr vacancy", "Si on Zr's site"], "the parts' distances from each other, from an antisite's lattice site": [3.53], "its vibrations' entropy over form 1's, with thermal expansion, in k": 0.0, "its share of these defects at 300 °C": 0.03}}, {"form": 4, "energy, eV": {"r²SCAN": 0.13, "PBEsol": 0.22, "RPBE": 0.08}, "in r²SCAN": {"parts": ["Zr vacancy", "Si on Zr's site"], "the parts' distances from each other, from an antisite's lattice site": [2.96], "other atoms far off any site, with that distance": [["Si", 1.48]]}}, {"form": 5, "energy, eV": {"r²SCAN": 0.27, "PBEsol": 0.32, "RPBE": 0.21}, "in r²SCAN": {"parts": ["Zr vacancy", "Si on Zr's site"], "the parts' distances from each other, from an antisite's lattice site": [3.53]}}, {"form": 6, "energy, eV": {"r²SCAN": 0.3, "PBEsol": 0.44, "RPBE": 0.27}, "in r²SCAN": {"parts": ["Zr vacancy", "Si on Zr's site"], "the parts' distances from each other, from an antisite's lattice site": [2.96]}}, {"form": 7, "energy, eV": {"r²SCAN": 0.36, "PBEsol": 0.44, "RPBE": 0.32}, "in r²SCAN": {"parts": ["Zr vacancy", "Si on Zr's site"], "the parts' distances from each other, from an antisite's lattice site": [3.17]}}], "hops, with energies likewise": [{"hop": 1, "from form": 6, "to form": 4, "moves": ["Si goes 1.69 Å along about ⟨210⟩, from Zr's site to off the sites"], "saddle, eV": {"r²SCAN": 0.44, "PBEsol": 0.53, "RPBE": 0.37}}, {"hop": 2, "from form": 2, "to form": 2, "moves": ["Si goes 3.92 Å, from Zr's site to Zr's site"], "saddle, eV": {"r²SCAN": 0.62, "PBEsol": 0.8, "RPBE": 0.54}}, {"hop": 3, "from form": 7, "to form": 7, "moves": ["Si goes 3.76 Å, from Zr's site to Zr's site"], "saddle, eV": {"r²SCAN": 0.89, "PBEsol": 0.91, "RPBE": 0.76}, "note": "To within 0.15 Å, its saddle is also that of this hop in another orientation, and they share its rate in the diffusion."}, {"hop": 4, "from form": 2, "to form": 2, "moves": ["Zr goes 2.76 Å along about ⟨1-10⟩, from Zr's site to Zr's site"], "saddle, eV": {"r²SCAN": 0.99, "PBEsol": 0.95, "RPBE": 0.86}}, {"hop": 5, "from form": 5, "to form": 5, "moves": ["Zr goes 2.81 Å along about ⟨1-10⟩, from Zr's site to Zr's site"], "saddle, eV": {"r²SCAN": 1.06, "PBEsol": 0.98, "RPBE": 0.91}}, {"hop": 6, "from form": 5, "to form": 3, "moves": ["Si goes 4.21 Å along about ⟨120⟩, from Zr's site to Zr's site"], "saddle, eV": {"r²SCAN": 1.5, "PBEsol": 1.54, "RPBE": 1.33}}, {"hop": 7, "from form": 2, "to form": 3, "moves": ["Zr goes 3.0 Å, from Zr's site to Zr's site"], "saddle, eV": {"r²SCAN": 1.59, "PBEsol": 1.6, "RPBE": 1.4}, "r²SCAN Vineyard prefactor from form 1, THz": 3.2}, {"hop": 8, "from form": 3, "to form": 6, "moves": ["Zr goes 3.59 Å, from Zr's site to Zr's site"], "saddle, eV": {"r²SCAN": 2.06, "PBEsol": 2.23, "RPBE": 1.95}, "note": "To within 0.15 Å, its saddle is also that of hop 9, and they share its rate in the diffusion."}, {"hop": 9, "from form": 6, "to form": 3, "moves": ["Zr goes 3.59 Å along about ⟨1-20⟩, from Zr's site to Zr's site"], "saddle, eV": {"r²SCAN": 2.06, "PBEsol": 2.23, "RPBE": 1.95}, "note": "To within 0.15 Å, its saddle is also that of hop 8, and they share its rate in the diffusion."}, {"hop": 10, "from form": 2, "to form": 7, "moves": ["Zr goes 3.42 Å, from Zr's site to Zr's site"], "saddle, eV": {"r²SCAN": 2.12, "PBEsol": 2.14, "RPBE": 1.92}, "r²SCAN Vineyard prefactor from form 1, THz": 1.2}, {"hop": 11, "from form": 5, "to form": 7, "moves": ["Zr goes 3.38 Å, from Zr's site to Zr's site"], "saddle, eV": {"r²SCAN": 2.26, "PBEsol": 2.24, "RPBE": 2.01}, "r²SCAN Vineyard prefactor from form 1, THz": 2.3, "note": "To within 0.15 Å, its saddle is also that of hop 12, and they share its rate in the diffusion."}, {"hop": 12, "from form": 7, "to form": 5, "moves": ["Zr goes 3.37 Å, from Zr's site to Zr's site"], "saddle, eV": {"r²SCAN": 2.26, "PBEsol": 2.24, "RPBE": 2.01}, "r²SCAN Vineyard prefactor from form 1, THz": 2.3, "note": "To within 0.15 Å, its saddle is also that of hop 11, and they share its rate in the diffusion."}], "directions": {"in the basal plane": {"the hops in one period of r²SCAN's route, each in some orientation and sense": [10, 3, 10, 2, 10, 3, 10, 2], "limiting hop": {"r²SCAN": 10, "PBEsol": 10, "RPBE": 10}, "migration barrier, eV": {"r²SCAN": 2.12, "PBEsol": 2.14, "RPBE": 1.92, "spread": "0.21 eV, or 10% of their mean size"}, "form 1 isn't on this route, whose barrier from its own lowest form is, in eV": {"r²SCAN": 2.01, "PBEsol": 1.93, "RPBE": 1.86}, "activation energy, with its formation, eV": {"r²SCAN": 7.83, "PBEsol": 7.8, "RPBE": 7.21, "spread": "0.61 eV, or 8% of their mean size"}, "r²SCAN migration volume": 11.7, "rates": {"r²SCAN unstable mode, i THz": 2.3, "r²SCAN Vineyard prefactor from form 1, in the fixed cell, THz": 1.2, "prefactor with thermal expansion, as used, THz": 16.0, "log10 of the passages over one such saddle each way, per second, over the number of defects in the lowest form": {"100 °C": {"r²SCAN": -15.4, "PBEsol": -15.7, "RPBE": -12.8, "spread": 2.9}, "300 °C": {"r²SCAN": -5.4, "PBEsol": -5.6, "RPBE": -3.7, "spread": 1.9}, "400 °C": {"r²SCAN": -2.6, "PBEsol": -2.8, "RPBE": -1.2, "spread": 1.6}}}, "log10 of the defect's own diffusion coefficient at 300 °C, in cm²/s": {"r²SCAN": -21.0, "PBEsol": -21.1, "RPBE": -19.3}, "limiting saddle, in r²SCAN": {"moving atoms": [{"element": "Zr", "off the straight line": 0.53, "neighbours": {"Si": "1 at 2.56, 1 at 2.80, 1 at 2.84, 1 at 3.17", "Zr": "1 at 2.67, 1 at 3.26"}}], "structure": {"elements, in order": "Si33Zr62", "positions": [[-6.6014, 13.3349, 1.3406], [-6.6236, 13.2802, 3.9841], [-13.2466, 13.2375, 1.3305], [-13.2518, 13.2397, 3.9802], [-10.0011, 3.2973, 4.0346], [-9.9572, 16.5578, 6.6372], [-6.5828, 6.5467, 1.4246], [-6.5857, 6.6176, 3.9824], [-3.282, 3.3206, 3.9953], [-16.5632, 16.5699, 6.628], [-13.2877, 6.6257, 1.3388], [-13.2839, 6.628, 3.9731], [-13.2624, 6.627, 6.6349], [-13.258, 6.6522, 9.3012], [-9.9353, 9.94, 3.9674], [-9.9305, 9.9312, 6.6126], [-6.6303, 6.6288, 6.6498], [-6.6175, 6.6073, 9.2644], [-3.3132, 9.9185, 3.9724], [-16.5585, 9.9564, 6.6301], [-16.5516, 9.9486, 9.2941], [-9.959, 3.3145, 1.3043], [-13.266, 13.2412, 6.6342], [-13.2764, 13.2443, 9.2534], [-9.8822, 9.9037, 9.2095], [-3.0731, 3.2285, 1.2551], [-6.6358, 13.2728, 6.6159], [-6.6365, 13.2615, 9.2746], [-16.5566, 16.5667, 9.2971], [-9.9309, 9.9381, 1.333], [-9.9543, 16.5542, 9.2965], [-3.3204, 9.9058, 1.343], [-5.5709, 4.1392, -0.5866], [-4.3556, 1.0803, -0.0035], [-4.3583, 12.1813, 2.6504], [-12.2086, 4.3714, -0.0013], [-10.9843, 1.0455, 0.0102], [-12.2139, 2.2481, 2.6555], [-10.9729, 12.2147, 2.6564], [-8.8755, 7.6699, 2.6682], [-7.905, 4.4676, 2.7725], [-8.9162, 5.5948, 5.3325], [-7.6582, 15.572, 5.3001], [-5.5833, 10.9994, 0.0225], [-4.3802, 7.6549, 0.0], [-5.5958, 8.9058, 2.6676], [-5.422, 3.6892, 2.1689], [-2.3362, 7.6013, 2.6624], [-14.2933, 4.3539, 2.6668], [-15.5185, 5.5954, 5.3512], [-14.3015, 15.5107, 5.3098], [-12.2102, 10.9719, 0.0102], [-10.996, 7.6785, 0.0087], [-12.2197, 8.8869, 2.6522], [-11.0203, 5.5743, 2.6605], [-12.211, 10.9725, 5.2955], [-10.997, 7.6736, 5.2884], [-12.1742, 8.8602, 7.9198], [-11.0023, 5.5768, 7.9761], [-8.8733, 14.3512, 2.6604], [-7.669, 11.0291, 2.653], [-8.8993, 12.2172, 5.298], [-7.6628, 8.9099, 5.3037], [-5.5794, 11.0015, 5.3016], [-4.3575, 7.6945, 5.3605], [-5.5651, 8.8946, 7.9479], [-17.6026, 5.581, 7.9473], [-2.236, 14.2927, 2.6663], [-14.3113, 10.9733, 2.6512], [-15.5379, 12.2201, 5.2924], [-14.3107, 8.8858, 5.3007], [-15.5335, 14.3018, 7.9515], [-14.2927, 10.989, 7.9646], [-8.8917, 5.5866, 0.0163], [-7.6059, 2.3587, 0.0066], [-12.2345, 4.357, 5.3225], [-11.0, 14.2852, 5.3169], [-12.2159, 15.5006, 7.978], [-10.9916, 12.1902, 7.943], [-8.9028, 14.2973, 7.9569], [-7.6725, 11.0021, 7.9431], [-2.2692, 5.5694, -0.0359], [-0.9885, 2.2352, -0.0394], [-5.5609, 4.4034, 5.344], [-4.3809, 14.3356, 5.2704], [-5.5773, 15.5333, 7.9293], [-17.6201, 12.2194, 7.9484], [-15.5101, 7.6902, 7.9685], [-14.3064, 17.6209, 7.9631], [-8.8869, 12.2298, 0.0244], [-7.6569, 8.8508, 0.0273], [-8.892, 7.6556, 7.9453], [-7.679, 17.6077, 7.951], [-2.2717, 12.2069, 0.0149], [-1.0646, 8.8776, 0.0211]]}}}, "along c": {"the hops in one period of r²SCAN's route, each in some orientation and sense": [7, 7, 2, 7, 7, 2], "limiting hop": {"r²SCAN": 7, "PBEsol": 7, "RPBE": 7}, "migration barrier, eV": {"r²SCAN": 1.59, "PBEsol": 1.6, "RPBE": 1.4, "spread": "0.20 eV, or 13% of their mean size"}, "form 1 isn't on this route, whose barrier from its own lowest form is, in eV": {"r²SCAN": 1.48, "PBEsol": 1.39, "RPBE": 1.34}, "activation energy, with its formation, eV": {"r²SCAN": 7.3, "PBEsol": 7.25, "RPBE": 6.69, "spread": "0.62 eV, or 9% of their mean size"}, "r²SCAN migration volume": 8.0, "rates": {"r²SCAN unstable mode, i THz": 3.1, "r²SCAN Vineyard prefactor from form 1, in the fixed cell, THz": 3.2, "prefactor with thermal expansion, as used, THz": 20.0, "log10 of the passages over one such saddle each way, per second, over the number of defects in the lowest form": {"100 °C": {"r²SCAN": -8.2, "PBEsol": -8.3, "RPBE": -5.6, "spread": 2.7}, "300 °C": {"r²SCAN": -0.7, "PBEsol": -0.7, "RPBE": 1.0, "spread": 1.7}, "400 °C": {"r²SCAN": 1.4, "PBEsol": 1.3, "RPBE": 2.8, "spread": 1.5}}}, "log10 of the defect's own diffusion coefficient at 300 °C, in cm²/s": {"r²SCAN": -16.6, "PBEsol": -16.5, "RPBE": -14.9}, "limiting saddle, in r²SCAN": {"moving atoms": [{"element": "Zr", "off the straight line": 0.17, "neighbours": {"Si": "1 at 2.58, 1 at 2.66, 1 at 3.18, 1 at 3.39, 1 at 3.44", "Zr": "1 at 3.09, 1 at 3.24, 1 at 3.31"}}], "structure": {"elements, in order": "Si33Zr62", "positions": [[-6.7565, 13.1193, 1.3282], [-6.6458, 13.2546, 3.9431], [-13.2569, 13.2368, 1.3121], [-13.2398, 13.2377, 3.9969], [-9.9033, 3.3232, 3.9473], [-9.9269, 16.5688, 6.6239], [-6.6859, 6.6558, 1.3342], [-6.6421, 6.5895, 3.9302], [-3.3018, 3.3132, 3.9083], [-16.5752, 16.574, 6.6018], [-13.2359, 6.6564, 1.3277], [-13.239, 6.6671, 4.0094], [-13.2472, 6.6599, 6.652], [-13.2431, 6.6434, 9.3336], [-9.9602, 9.9344, 4.0038], [-9.9539, 9.9311, 6.6627], [-6.6307, 6.6063, 6.6076], [-6.6434, 6.6083, 9.2829], [-3.3119, 9.9304, 3.9764], [-16.5778, 9.9401, 6.6191], [-16.6035, 9.9472, 9.257], [-9.9416, 3.3252, 1.3308], [-13.2649, 13.2494, 6.6366], [-13.3164, 13.3146, 9.2421], [-9.8951, 9.9053, 9.3402], [-2.9716, 3.4478, 1.3938], [-6.6321, 13.2573, 6.6091], [-6.6133, 13.2731, 9.2541], [-16.5865, 16.5672, 9.2473], [-9.9647, 9.9346, 1.3274], [-9.9334, 16.5919, 9.2925], [-3.3062, 9.9533, 1.3057], [-6.058, 4.471, -0.1781], [-5.0024, 1.8589, 1.2896], [-4.3691, 12.1716, 2.6719], [-12.2014, 4.3837, 0.0018], [-11.0041, 1.0455, -0.0008], [-12.1778, 2.2532, 2.6586], [-10.9913, 12.1966, 2.6642], [-8.919, 7.6704, 2.6561], [-7.5649, 4.2768, 2.5513], [-8.8815, 5.5661, 5.2842], [-7.6763, 15.5246, 5.3051], [-5.5938, 10.9747, 0.003], [-4.3782, 7.6902, -0.0029], [-5.5806, 8.8731, 2.6354], [-4.3913, 5.5241, 2.5464], [-2.2692, 7.6653, 2.6447], [-14.1869, 4.41, 2.716], [-15.526, 5.5904, 5.2843], [-14.2924, 15.5307, 5.299], [-12.2204, 10.9847, -0.0051], [-10.9902, 7.6853, -0.0124], [-12.2221, 8.9146, 2.6673], [-10.9843, 5.5848, 2.6558], [-12.213, 10.977, 5.3466], [-10.979, 7.6754, 5.3455], [-12.1662, 8.9014, 8.1366], [-10.9875, 5.5673, 7.9229], [-8.8936, 14.3015, 2.6277], [-7.7098, 10.9511, 2.6773], [-8.9136, 12.2027, 5.3222], [-7.6873, 8.8742, 5.307], [-5.5979, 10.9834, 5.2865], [-4.3692, 7.6584, 5.2758], [-5.586, 8.881, 7.933], [-17.6277, 5.5743, 7.9222], [-2.1982, 14.2933, 2.6943], [-14.3164, 10.9971, 2.6483], [-15.5383, 12.217, 5.2952], [-14.2975, 8.9087, 5.3239], [-15.5596, 14.3088, 7.9177], [-14.3183, 10.995, 7.9718], [-8.9143, 5.581, -0.0076], [-7.7622, 2.2699, -0.0452], [-12.1879, 4.3744, 5.3181], [-10.9828, 14.2974, 5.3137], [-12.2009, 15.5247, 7.9485], [-11.0242, 12.165, 8.0338], [-8.905, 14.2986, 7.9478], [-7.671, 10.9865, 7.9599], [-2.2144, 5.6214, -0.0238], [-1.0033, 2.2588, -0.0028], [-5.5726, 4.3619, 5.2654], [-4.3882, 14.3285, 5.1895], [-5.5903, 15.533, 7.9056], [-17.6281, 12.2181, 7.923], [-15.5298, 7.6711, 7.951], [-14.3043, 17.6265, 7.9463], [-8.9328, 12.1874, -0.0242], [-7.6996, 8.882, -0.0013], [-8.8841, 7.6593, 7.9294], [-7.6819, 17.6208, 7.9457], [-2.3508, 12.3025, 0.0187], [-1.0494, 8.9034, -0.0009]]}}}}, "for reference, copper's vacancy, calculated alike": {"migration barrier, eV": {"r²SCAN": 0.81, "PBEsol": 0.82, "RPBE": 0.69}, "activation energy, with its formation, eV": {"r²SCAN": 1.96, "PBEsol": 2.07, "RPBE": 1.68}}, "doubts": ["Some of these results are doubtful; see the notes after them."], "notes_on_the_results": {"doubts": ["The potential's search left paths untried or unsettled that might be lower.", "The search found other magnetic states, lower by up to 0.07 eV in r²SCAN. Their energies are used, but their structures weren't relaxed again. r²SCAN tends to overstate metals' magnetism."]}, "run_times": ["r²SCAN relaxation of the crystal, and its stresses in each functional, in our DFT code (6 atoms): 81 s on 16 vCPUs (AMD EPYC).", "r²SCAN relaxation in our DFT code (96 atoms): 6 s on one H200.", "r²SCAN single point, with a search for lower electronic states, in our DFT code (96 atoms): 17 s on one H200.", "PBEsol single point, with a search for lower electronic states, in our DFT code (96 atoms): 13 s on one H200.", "RPBE single point, with a search for lower electronic states, in our DFT code (96 atoms): 17 s on one H200.", "r²SCAN vibrations in our DFT code, 2 runs (96 atoms): 10 s each on one H200.", "search for forms and paths on a learned potential (95 atoms): 3,703 s on 16 vCPUs (AMD EPYC).", "r²SCAN single points on proposed structures in our DFT code, 8 runs (95 atoms): 117 to 524 s each on 16 vCPUs (AMD EPYC, Intel Xeon).", "r²SCAN relaxation in our DFT code, 8 runs (95 atoms): 9 to 15 s each on one H100.", "r²SCAN climbing-image elastic band in our DFT code, 13 runs (95 atoms): 20 to 45 s each on one H100.", "r²SCAN single point, with a search for lower electronic states, in our DFT code, 19 runs (95 atoms): 20 to 49 s each on one H100.", "PBEsol single point, with a search for lower electronic states, in our DFT code, 19 runs (95 atoms): 14 to 23 s each on one H100.", "RPBE single point, with a search for lower electronic states, in our DFT code, 19 runs (95 atoms): 15 to 24 s each on one H100.", "r²SCAN vibrations, for some of the atoms, in our DFT code, 18 runs (95 atoms): 90 to 105 s each on one H100."]}